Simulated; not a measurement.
{"subject": "Diffusion of H along the coincidence interface of W(001) with TiN(001)", "series": ["Solutes and the host's own atoms diffusing along the coincidence interface of W(001) with TiN(001), in which the moving element changes", "Diffusion of H along interfaces of W (bcc), in which the liner or cap changes"], "method": "Plane-wave PAW r²SCAN, at a cutoff of 510 eV, with no spin–orbit coupling, zero-point energy, tunnelling or entropy. The periodic cell has 143 sites and one defect, 9.0 Å from its images. Its size is fixed, as are the atoms at its second interface, 14.6 Å away through the W and 8.7 Å on the other side. The perfect crystal's cell has 128 sites, and meshes that are about as dense. A learned potential proposed the defect's forms and the hops between them, some of several atoms at once, from 4.5 Å into the W, where heights are negative, to 1.0 Å beyond the interface. The guest wasn't tried on the sites of the TiN or inside that, where it may lie lower. An optimiser of ours then relaxed on r²SCAN's forces the forms that might be lowest, and the forms and saddles of the lowest routes, aiming at 0.03 eV/Å, on 5 k-points and with a Gaussian smearing of 0.25 eV. Those runs had no spin. Hops in which atoms pass from site to site in a ring round the cell were left out. Each relaxed hop was traced from end to end, in steps that move no atom by more than about 0.7 Å, so a short one may have no points but its ends and its top. No frequencies were calculated. Each energy is a single point on 30 k-points, with a search for lower electronic states, extrapolated from a smearing of 0.15 eV. There the program solves a few k-points and interpolates to the rest, and the search's trials take a coarser mesh. The other methods are such single points on r²SCAN's deciding structures, on 30 k-points, scaled to their own volume of W: PBEsol (480 eV, lengths × 0.9952) and RPBE (480 eV, lengths × 1.0091). Lengths, charges and moments are r²SCAN's. A route is a chain of hops that carries H on without end, at least partly along the named direction, and its migration barrier is its highest point over that defect's lowest form. Each activation energy counts from the lowest state in its own cell, so where the interface binds the mover it can have a higher one than the crystal and still carry more. An activation energy adds the cost of forming that defect from the lowest state of H in the same cell, with the host's atoms taken from or given to the perfect crystal. H was made to travel only as an interstitial.", "known_errors": "In random cases without a gap, a second search, twice as hard and on another potential, changed the easiest direction's value by 0.03 eV on average (2% of the mean value), and by over 0.1 eV in 4 of 32, and the other direction's by 0.02 eV on average (1% of the mean value), and by over 0.1 eV in 3 of 32. In tests, mostly of metals' grain boundaries, a new search in a cell of about twice the area changed the easiest direction's value by 0.15 eV on average (8% of the mean value), and by over 0.1 eV in 7 of 12, and the other direction's by 0.13 eV on average (6% of the mean value), and by over 0.1 eV in 3 of 11. One ordered boundary or interface at 0 K isn't a real one, which is more disordered and has many routes.", "lab_check": "This sort missed its lab check, of activation energies along wires' interfaces. Differences between liners or caps were off by 0.39 eV, or 128% of their measured size. Real liners and caps are often amorphous, and ours are crystals.", "clean_interface": {"method": "r²SCAN", "surface_cells_of_wire_and_partner": [8, 9], "angle_between_their_shortest_lattice_vectors_deg": 45.0, "wire_strain_percent": 0, "partner_principal_strains_percent": [-0.2, -0.2], "wire_thickness_A": 14.6, "partner_thickness_A": 8.7, "wire_atoms_in_a_full_layer": 8, "wire_atoms_added_at_the_interface": -1, "wires_outer_layers": [{"atoms": 7, "spacing_from_the_partners_first_layer_A": 2.14}], "pairs_across_the_interface": {"W-N": {"shortest_A": 2.17, "within_2.8_A": {"pairs_per_nm2": 8.7, "mean_A": 2.23}}, "W-Ti": {"shortest_A": 2.57, "within_3.86_A": {"pairs_per_nm2": 39.8, "mean_A": 3.21}}}, "work_of_separation_J_m2": 2.54, "parted_face": "The faces keep the interface's own arrangement or number of atoms, so they aren't both perfect.", "work_of_adhesion_against_a_perfect_face_J_m2": 2.47, "work_of_parting_one_layer_within_the_wire_J_m2": 5.62, "found_by": "learned potentials' searches over translations and the number of the wire's atoms, with the lowest forms relaxed in r²SCAN. The orientation and termination were chosen, and the interface was kept sharp."}, "in_the_perfect_crystal": [{"defect": "H on a site", "searched": {"PET-MAD": {"starts": 7, "forms": 2}, "r²SCAN": {"forms": 2}}, "forms": [{"form": "A", "H": {"neighbours_A": {"W": [1.87, 2.23, 2.26, 2.26, 2.28]}, "next_atom_beyond_those_A": 3.38, "Voronoi_volume_A3": 13.8, "from_the_nearest_W_site_A": 1.29, "Bader_charge_e": -0.4}, "over_the_lowest_form_eV": {"r²SCAN": 0.0}}], "lowest_form_over_the_lowest_state_of_H_here_eV": {"r²SCAN": 2.3, "PBEsol": 2.12, "RPBE": 2.0}}, {"defect": "H as an interstitial", "searched": {"PET-MAD": {"starts": 18, "forms": 1, "paths": 11}, "r²SCAN": {"forms": 1, "paths": 1}}, "forms": [{"form": "A", "H": {"neighbours_A": {"W": [1.83, 1.83, 1.84, 1.84]}, "next_atom_beyond_those_A": 2.86, "Voronoi_volume_A3": 8.8, "Bader_charge_e": -0.59}, "over_the_lowest_form_eV": {"r²SCAN": 0.0}}], "lowest_form_over_the_lowest_state_of_H_here_eV": {"r²SCAN": 0.0, "PBEsol": 0.0, "RPBE": 0.0}, "main_hops": [{"hop": 1, "between_forms": ["A", "A"], "atoms_that_move_A": [["H", 1.11]], "H_at_the_top": {"neighbours_A": {"W": [1.77, 1.77, 1.79]}, "next_atom_beyond_those_A": 2.31, "Voronoi_volume_A3": 8.9, "Bader_charge_e": -0.57}, "top_over_its_two_ends_eV": {"r²SCAN": [0.22, 0.22]}, "top_over_the_lowest_form_eV": {"r²SCAN": 0.22}}], "lowest_route_in_any_direction": {"hops_in_a_repeat": 4, "repeat_A": 3.17, "highest_hop": 1, "migration_barrier_eV": {"r²SCAN": 0.22, "PBEsol": 0.21, "RPBE": 0.2}}}], "at_the_interface": [{"defect": "H on a site", "searched": {"PET-MAD": {"starts": 39, "forms": 26}, "r²SCAN": {"forms": 1}}, "forms": [{"form": "A", "H": {"height_A": -1.52, "neighbours_A": {"W": [1.83, 1.83]}, "next_atom_beyond_those_A": 2.6, "Voronoi_volume_A3": 16.6, "from_the_nearest_W_site_A": 1.21, "Bader_charge_e": -0.45}, "over_the_lowest_form_eV": {"r²SCAN": 0.0}}], "lowest_form_over_the_lowest_state_of_H_here_eV": {"r²SCAN": 0.09, "PBEsol": 0.29, "RPBE": 0.0}}, {"defect": "H as an interstitial", "searched": {"PET-MAD": {"starts": 224, "forms": 83, "paths": 148}, "r²SCAN": {"forms": 15, "paths": 14, "further_tops_looked_at": 2}}, "forms": [{"form": "A", "H": {"height_A": -1.41, "neighbours_A": {"W": [1.89, 2.0, 2.0]}, "next_atom_beyond_those_A": 2.61, "Voronoi_volume_A3": 13.8, "Bader_charge_e": -0.48}, "over_the_lowest_form_eV": {"r²SCAN": 0.0}}, {"form": "B", "H": {"height_A": -0.66, "neighbours_A": {"W": [1.88, 1.9, 2.06], "Ti": [2.07], "N": [2.29]}, "next_atom_beyond_those_A": 2.69, "Voronoi_volume_A3": 10.0, "Bader_charge_e": -0.47}, "over_the_lowest_form_eV": {"r²SCAN": 0.03}}, {"form": "C", "H": {"height_A": -1.48, "neighbours_A": {"W": [1.89, 1.97, 1.97]}, "next_atom_beyond_those_A": 2.65, "Voronoi_volume_A3": 13.5, "Bader_charge_e": -0.46}, "over_the_lowest_form_eV": {"r²SCAN": 0.08}}, {"form": "D", "H": {"height_A": -0.84, "neighbours_A": {"W": [1.9, 1.92, 1.93], "N": [2.2]}, "next_atom_beyond_those_A": 2.57, "Voronoi_volume_A3": 10.2, "Bader_charge_e": -0.43}, "over_the_lowest_form_eV": {"r²SCAN": 0.14}}, {"form": "E", "H": {"height_A": -0.87, "neighbours_A": {"W": [1.87, 1.91, 1.93], "N": [2.18]}, "next_atom_beyond_those_A": 2.69, "Voronoi_volume_A3": 10.3, "Bader_charge_e": -0.43}, "over_the_lowest_form_eV": {"r²SCAN": 0.17}}, {"form": "F", "H": {"height_A": -0.81, "neighbours_A": {"W": [1.91, 1.93, 1.95], "Ti": [1.96]}, "next_atom_beyond_those_A": 2.49, "Voronoi_volume_A3": 10.2, "Bader_charge_e": -0.55}, "over_the_lowest_form_eV": {"r²SCAN": 0.28}}, {"form": "G", "H": {"height_A": -0.82, "neighbours_A": {"W": [1.92, 1.93, 1.94], "Ti": [1.93]}, "next_atom_beyond_those_A": 2.36, "Voronoi_volume_A3": 10.0, "Bader_charge_e": -0.56}, "over_the_lowest_form_eV": {"r²SCAN": 0.36}}], "lowest_form_over_the_lowest_state_of_H_here_eV": {"r²SCAN": 0.0, "PBEsol": 0.0, "RPBE": 0.01}, "main_hops": [{"hop": 1, "between_forms": ["A", "F"], "atoms_that_move_A": [["H", 2.05]], "H_at_the_top": {"height_A": -0.82, "neighbours_A": {"W": [1.84, 1.89]}, "next_atom_beyond_those_A": 2.14, "Voronoi_volume_A3": 11.2, "Bader_charge_e": -0.5}, "top_over_its_two_ends_eV": {"r²SCAN": [0.41, 0.13]}, "top_over_the_lowest_form_eV": {"r²SCAN": 0.41}}, {"hop": 2, "between_forms": ["F", "D"], "atoms_that_move_A": [["H", 1.8]], "H_at_the_top": {"height_A": -0.65, "neighbours_A": {"W": [1.8, 1.84], "Ti": [1.85]}, "next_atom_beyond_those_A": 2.35, "Voronoi_volume_A3": 10.1, "Bader_charge_e": -0.53}, "top_over_its_two_ends_eV": {"r²SCAN": [0.14, 0.28]}, "top_over_the_lowest_form_eV": {"r²SCAN": 0.42}}, {"hop": 3, "between_forms": ["G", "C"], "atoms_that_move_A": [["H", 1.95]], "H_at_the_top": {"height_A": -0.86, "neighbours_A": {"W": [1.84, 1.93, 2.18], "Ti": [2.07]}, "next_atom_beyond_those_A": 2.42, "Voronoi_volume_A3": 10.9, "Bader_charge_e": -0.49}, "top_over_its_two_ends_eV": {"r²SCAN": [0.07, 0.35]}, "top_over_the_lowest_form_eV": {"r²SCAN": 0.44}}, {"hop": 4, "between_forms": ["E", "G"], "atoms_that_move_A": [["H", 2.0]], "H_at_the_top": {"height_A": -0.62, "neighbours_A": {"W": [1.79, 1.8], "Ti": [1.81]}, "next_atom_beyond_those_A": 2.34, "Voronoi_volume_A3": 9.9, "Bader_charge_e": -0.54}, "top_over_its_two_ends_eV": {"r²SCAN": [0.35, 0.16]}, "top_over_the_lowest_form_eV": {"r²SCAN": 0.52}}], "lowest_route_along_[010]": {"hops_in_a_repeat": 6, "repeat_A": {"[010]": 6.34, "[-100]": 6.34}, "highest_hop": 4, "migration_barrier_eV": {"r²SCAN": 0.52, "PBEsol": 0.55, "RPBE": 0.49}}, "lowest_route_along_[-100]": {"hops_in_a_repeat": 6, "repeat_A": {"[010]": 6.34, "[-100]": 6.34}, "highest_hop": 4, "migration_barrier_eV": {"r²SCAN": 0.52, "PBEsol": 0.55, "RPBE": 0.49}}}], "result": {"in the perfect crystal": {"carried_in_r²SCAN_by": "H as an interstitial", "activation_energy_eV": {"r²SCAN": 0.22, "PBEsol": 0.21, "RPBE": 0.2}}, "along [010]": {"carried_in_r²SCAN_by": "H as an interstitial", "activation_energy_eV": {"r²SCAN": 0.52, "PBEsol": 0.55, "RPBE": 0.5}}, "along [-100]": {"carried_in_r²SCAN_by": "H as an interstitial", "activation_energy_eV": {"r²SCAN": 0.52, "PBEsol": 0.55, "RPBE": 0.5}}, "segregation_energy_eV_negative_if_bound": {"r²SCAN": -1.22, "PBEsol": -1.18, "RPBE": -1.15}, "easiest_top_over_the_lowest_state_in_the_perfect_crystal_eV": {"r²SCAN": -0.7, "PBEsol": -0.64, "RPBE": -0.65}, "easiest_direction_less_the_perfect_crystal_eV": {"r²SCAN": 0.3, "PBEsol": 0.34, "RPBE": 0.3}, "agreement": "The methods agree on the sign. In r²SCAN, PBEsol and RPBE the activation energy is higher along the interface. They span 0.04 eV, or 12% of the largest.", "with_the_segregation_energy_counted": {"about": "That difference plus the segregation energy is the change in the activation energy of the flux of H, while it's dilute and in equilibrium with the perfect crystal. A strongly bound one soon fills its sites, and then gains less.", "easiest_direction_less_the_perfect_crystal_eV": {"r²SCAN": -0.92, "PBEsol": -0.84, "RPBE": -0.85}, "agreement": "The methods agree on the sign. In r²SCAN, PBEsol and RPBE that flux has a lower activation energy along the interface. They span 0.08 eV, or 9% of the largest."}, "log10_rates": {"about": "The common logarithm of (kT/h) exp(−E/kT), per second, with that activation energy as E. The prefactor is assumed, and entropies and correlation are left out, so it may be off by a few powers of ten.", "at_100_C": {"easiest direction": {"r²SCAN": 5.9, "PBEsol": 5.5, "RPBE": 6.1, "spread": 0.6}, "perfect crystal": {"r²SCAN": 9.9, "PBEsol": 10.1, "RPBE": 10.2, "spread": 0.3}}, "at_400_C": {"easiest direction": {"r²SCAN": 9.3, "PBEsol": 9.0, "RPBE": 9.4, "spread": 0.4}, "perfect crystal": {"r²SCAN": 11.5, "PBEsol": 11.6, "RPBE": 11.6, "spread": 0.1}}}}, "structures": {"of": "H as an interstitial, at the interface, relaxed in r²SCAN", "cell_A": [[6.3378, 6.3378, 0.0], [-6.3378, 6.3378, 0.0], [-0.3245, -0.1591, 23.2528]], "interface_at_z_A": 11.63, "symbols": "W W W W W W W W Ti N Ti N Ti N Ti N Ti N Ti N Ti N Ti N Ti N W W W W W W W W W W W W W W W W W W W W W W W W W W W W W W W W W W W W W W W W W W W W W W W W W W W W W W W W W W W W W W W Ti N Ti N Ti N Ti N Ti N Ti N Ti N Ti N Ti N Ti N Ti N Ti N Ti N Ti N Ti N Ti N Ti N Ti N Ti N Ti N Ti N Ti N Ti N Ti N Ti N Ti N Ti N H", "lowest_form_A": [[5.82, -5.66, 21.23], [5.84, -2.35, 21.23], [2.57, -2.35, 21.23], [2.66, 0.99, 21.28], [9.19, -2.43, 21.35], [8.93, 0.67, 21.23], [5.76, 1.0, 21.26], [5.55, 3.93, 21.37], [6.41, -4.27, 19.05], [-0.03, -0.02, 19.1], [2.07, -0.14, 19.0], [2.14, -2.21, 19.09], [4.22, -2.2, 18.96], [4.22, -4.28, 18.87], [10.56, -0.16, 19.13], [4.22, 4.1, 19.36], [6.41, 4.2, 19.0], [6.3, 1.95, 19.12], [8.38, 2.06, 19.04], [8.47, -0.02, 19.1], [8.36, -2.13, 18.97], [2.14, 1.96, 19.13], [4.22, 2.05, 19.14], [4.22, -0.14, 18.91], [6.37, -0.15, 19.0], [6.3, -2.21, 19.07], [7.35, -3.94, 22.76], [7.36, -0.79, 22.75], [4.21, -0.77, 22.72], [4.2, 2.37, 22.9], [10.54, -0.75, 22.84], [4.2, -3.95, 22.72], [7.39, 2.4, 22.77], [1.05, -0.79, 22.75], [9.26, -2.2, 1.15], [9.27, 0.98, 1.13], [6.12, 0.95, 1.14], [6.12, 4.14, 1.15], [6.11, -5.36, 1.13], [6.1, -2.2, 1.12], [2.95, -2.2, 1.12], [2.93, 0.95, 1.14], [10.86, -0.61, 2.72], [4.52, -3.78, 2.68], [7.7, 2.55, 2.7], [1.36, -0.62, 2.7], [7.69, -3.79, 2.7], [7.69, -0.62, 2.7], [4.52, -0.63, 2.68], [4.52, 2.55, 2.74], [9.27, 0.97, 4.29], [2.94, -2.2, 4.28], [6.11, 4.13, 4.29], [6.1, -5.37, 4.28], [6.11, -2.2, 4.29], [6.11, 0.97, 4.29], [2.93, 0.96, 4.29], [9.28, -2.2, 4.29], [4.52, -3.79, 5.85], [4.52, -0.62, 5.84], [1.35, -0.62, 5.88], [7.69, -3.79, 5.86], [7.69, -0.62, 5.86], [7.68, 2.55, 5.88], [4.51, 2.55, 5.9], [10.85, -0.62, 5.89], [6.11, -2.2, 7.44], [6.11, 0.97, 7.44], [2.93, 0.96, 7.46], [9.27, -2.2, 7.44], [9.27, 0.97, 7.46], [2.94, -2.2, 7.43], [6.1, 4.13, 7.44], [6.1, -5.38, 7.44], [7.66, -0.61, 9.06], [7.68, 2.57, 9.07], [4.51, 2.54, 9.09], [10.85, -0.61, 9.09], [4.54, -3.77, 8.99], [4.54, -0.64, 8.98], [1.34, -0.64, 9.07], [7.66, -3.8, 9.06], [9.23, 1.12, 10.58], [3.26, -2.2, 10.54], [6.11, 4.13, 10.54], [6.03, -5.2, 10.55], [6.03, 0.78, 10.55], [2.89, 0.81, 10.57], [9.18, -2.2, 10.52], [6.38, 2.08, 12.79], [6.3, -0.05, 12.55], [8.38, -0.16, 12.7], [8.48, -2.21, 12.63], [4.26, 4.13, 12.8], [4.24, 2.06, 12.84], [4.24, -0.13, 12.68], [4.16, -2.2, 12.53], [6.32, -2.21, 12.62], [6.3, -4.36, 12.55], [2.04, 2.08, 12.7], [2.15, -0.02, 12.68], [2.03, -2.21, 12.8], [8.49, 1.95, 12.68], [4.25, -4.28, 12.68], [10.58, -0.13, 12.83], [0.04, -0.16, 12.8], [6.32, 4.13, 12.7], [6.32, -0.08, 14.75], [6.33, -2.2, 14.7], [8.46, -2.2, 14.83], [2.1, 2.03, 14.83], [4.2, 1.98, 14.8], [4.23, -0.11, 14.79], [4.2, -2.21, 14.72], [4.23, -4.3, 14.78], [6.33, -4.32, 14.74], [-0.0, -0.08, 14.85], [2.15, -0.06, 14.79], [2.11, -2.2, 14.82], [8.48, 1.99, 14.79], [8.44, -0.1, 14.82], [10.53, -0.05, 14.79], [4.22, 4.13, 14.88], [6.32, 4.13, 14.86], [6.34, 2.01, 14.85], [6.31, -2.22, 16.86], [6.34, -4.31, 16.91], [2.14, 2.02, 16.99], [2.11, -0.09, 16.92], [4.23, -0.04, 16.95], [4.22, -2.2, 16.88], [4.23, -4.35, 16.96], [10.56, -0.11, 16.97], [-0.03, -0.06, 16.96], [6.33, 4.13, 16.95], [2.12, -2.22, 16.9], [8.44, 2.02, 16.92], [8.47, -0.07, 16.97], [8.44, -2.21, 16.92], [4.22, 4.12, 17.02], [4.22, 2.04, 16.99], [6.3, 2.01, 16.98], [6.34, -0.1, 16.9], [7.32, -2.21, 10.21]], "top_of_the_easiest_route_A": [[5.82, -5.66, 21.23], [5.84, -2.35, 21.23], [2.57, -2.35, 21.23], [2.66, 0.99, 21.28], [9.19, -2.43, 21.35], [8.93, 0.67, 21.23], [5.76, 1.0, 21.26], [5.55, 3.93, 21.37], [6.41, -4.27, 19.05], [-0.03, -0.02, 19.1], [2.07, -0.14, 19.0], [2.14, -2.21, 19.09], [4.22, -2.2, 18.96], [4.22, -4.28, 18.87], [10.56, -0.16, 19.13], [4.22, 4.1, 19.36], [6.41, 4.2, 19.0], [6.3, 1.95, 19.12], [8.38, 2.06, 19.04], [8.47, -0.02, 19.1], [8.36, -2.13, 18.97], [2.14, 1.96, 19.13], [4.22, 2.05, 19.14], [4.22, -0.14, 18.91], [6.37, -0.15, 19.0], [6.3, -2.21, 19.07], [7.36, -3.94, 22.76], [7.36, -0.78, 22.75], [4.21, -0.77, 22.72], [4.21, 2.37, 22.9], [10.54, -0.74, 22.84], [4.21, -3.95, 22.72], [7.39, 2.4, 22.76], [1.05, -0.78, 22.75], [9.27, -2.19, 1.15], [9.28, 0.99, 1.12], [6.13, 0.96, 1.13], [6.13, 4.15, 1.15], [6.12, -5.35, 1.12], [6.11, -2.19, 1.12], [2.96, -2.19, 1.11], [2.94, 0.96, 1.14], [10.87, -0.59, 2.72], [4.53, -3.77, 2.68], [7.71, 2.57, 2.7], [1.37, -0.6, 2.7], [7.7, -3.77, 2.7], [7.7, -0.6, 2.69], [4.53, -0.61, 2.68], [4.53, 2.56, 2.73], [9.29, 0.99, 4.29], [2.95, -2.18, 4.27], [6.12, 4.16, 4.29], [6.12, -5.35, 4.28], [6.12, -2.18, 4.28], [6.12, 0.99, 4.28], [2.95, 0.98, 4.29], [9.29, -2.18, 4.28], [4.54, -3.77, 5.85], [4.54, -0.59, 5.84], [1.36, -0.59, 5.87], [7.71, -3.77, 5.85], [7.71, -0.59, 5.85], [7.7, 2.58, 5.87], [4.53, 2.58, 5.89], [10.87, -0.59, 5.88], [6.14, -2.18, 7.43], [6.12, 1.0, 7.43], [2.96, 0.99, 7.45], [9.29, -2.17, 7.43], [9.28, 1.0, 7.46], [2.96, -2.17, 7.42], [6.11, 4.17, 7.43], [6.13, -5.34, 7.43], [7.69, -0.6, 9.04], [7.67, 2.62, 9.04], [4.53, 2.57, 9.09], [10.86, -0.58, 9.07], [4.58, -3.73, 8.98], [4.56, -0.61, 8.97], [1.37, -0.61, 9.06], [7.72, -3.74, 9.03], [9.1, 1.16, 10.55], [3.26, -2.16, 10.53], [6.11, 4.18, 10.53], [6.19, -5.16, 10.54], [6.07, 0.76, 10.55], [2.92, 0.86, 10.55], [9.18, -2.15, 10.54], [6.37, 2.07, 12.79], [6.29, -0.06, 12.56], [8.37, -0.17, 12.69], [8.48, -2.22, 12.6], [4.27, 4.1, 12.81], [4.23, 2.04, 12.83], [4.23, -0.15, 12.69], [4.15, -2.22, 12.52], [6.31, -2.22, 12.57], [6.31, -4.38, 12.58], [2.03, 2.07, 12.69], [2.14, -0.04, 12.68], [2.02, -2.23, 12.8], [8.48, 1.94, 12.69], [4.23, -4.31, 12.7], [10.59, -0.16, 12.91], [-0.01, -0.18, 12.82], [6.32, 4.12, 12.69], [6.32, -0.1, 14.74], [6.32, -2.22, 14.69], [8.44, -2.21, 14.8], [2.09, 2.02, 14.83], [4.19, 1.97, 14.8], [4.22, -0.11, 14.79], [4.2, -2.21, 14.72], [4.22, -4.32, 14.79], [6.32, -4.33, 14.74], [-0.01, -0.1, 14.86], [2.14, -0.07, 14.8], [2.11, -2.22, 14.82], [8.48, 1.97, 14.79], [8.43, -0.11, 14.83], [10.51, -0.09, 14.83], [4.21, 4.11, 14.89], [6.32, 4.12, 14.87], [6.33, 2.0, 14.85], [6.32, -2.22, 16.88], [6.34, -4.32, 16.91], [2.13, 2.02, 16.99], [2.1, -0.09, 16.92], [4.22, -0.05, 16.95], [4.22, -2.21, 16.88], [4.23, -4.36, 16.97], [10.56, -0.12, 16.99], [-0.03, -0.06, 16.96], [6.33, 4.12, 16.96], [2.12, -2.22, 16.91], [8.43, 2.01, 16.93], [8.46, -0.08, 16.98], [8.44, -2.21, 16.92], [4.21, 4.11, 17.03], [4.22, 2.03, 16.98], [6.29, 2.0, 16.98], [6.33, -0.1, 16.9], [10.8, 1.44, 11.0]]}, "run_times": ["search for forms and paths on the learned potential PET-MAD, 16 runs (128 to 144 atoms): 2 to 411 s each on 8 vCPUs (AMD EPYC, Intel Xeon).", "search for forms and paths on the learned potential PET-MAD (144 atoms): 1,592 s on 16 vCPUs (Intel Xeon).", "force constants on the learned potential PET-MAD, from which DFT's optimiser starts, 10 runs (143 to 144 atoms): 55 to 173 s each on 8 vCPUs (AMD EPYC, Intel Xeon).", "r²SCAN relaxations of forms, paths and saddles in the DFT code, 12 runs (143 to 144 atoms): 21 to 152 s each on one H100.", "r²SCAN single point, with a search for lower electronic states, in the DFT code, 15 runs (128 to 144 atoms): 36 to 58 s each on one H100.", "PBEsol stresses of the perfect crystal, for its lattice, in the DFT code (1 atoms): 4 s on 16 vCPUs (AMD EPYC).", "PBEsol single point, with a search for lower electronic states, in the DFT code, 4 runs (143 to 144 atoms): 25 to 38 s each on one H100.", "RPBE stresses of the perfect crystal, for its lattice, in the DFT code (1 atoms): 5 s on 16 vCPUs (AMD EPYC).", "RPBE single point, with a search for lower electronic states, in the DFT code, 4 runs (143 to 144 atoms): 26 to 28 s each on one H100.", "r²SCAN single point, with a search for lower electronic states, in the DFT code, 2 runs (128 to 143 atoms): 710 to 775 s each on 16 vCPUs (Intel Xeon).", "PBEsol single point, with a search for lower electronic states, in the DFT code, 5 runs (128 to 143 atoms): 151 to 413 s each on 16 vCPUs (Intel Xeon).", "RPBE single point, with a search for lower electronic states, in the DFT code, 5 runs (128 to 143 atoms): 161 to 369 s each on 16 vCPUs (AMD EPYC, AMD EPYC 9R45, Intel Xeon).", "r²SCAN relaxations of forms, paths and saddles in the DFT code, 3 runs (128 to 129 atoms): 517 to 1,057 s each on 8 vCPUs (AMD EPYC 9755)."]}